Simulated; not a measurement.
{"series": "The ideal strength of rutile-type crystals in tension along [1 1 0]", "what_changes": "the crystal", "about": "These values are gathered from the members' own records, and the series may have further members that aren't given here. A pair of members is compared in the methods that have both. The methods disagree on it if two put it in opposite orders, each by more than any stated margin, and it's otherwise too close to tell if one is within that margin. Signs are counted likewise. A percentage is null where the mean size is within the margin. Agreement between methods doesn't show that they're right.", "quantities": [{"quantity": "the peak stress, in GPa", "methods_and_checks": [{"for": ["rutile-type MgF2", "rutile-type SiO2", "rutile-type TiO2", "rutile-type GeO2", "rutile-type SnO2"], "about": "The ideal strength is the first peak of the true stress against the engineering strain, along a path that keeps the cell's periodicity and the symmetry that the load leaves. It is an upper bound for a crystal with no defects, and real ones usually fail far below it. Each functional followed its own path in VASP 6.6.1 (a patched build), but any value of HSE06's is an estimate from a single point. On the cases calculated so far, the main method missed its check against published measurements, most of them taken from abstracts or at second hand: the limit in tension should be at least the strength of the best whiskers, nanowires and sheets, and was 2.4 times that at the median of 31 axes. But it was over 10% below in 5, mostly fcc metals along [1 1 0], whose measurements are themselves doubtful. Over all, the order was right in 84% of the pairs whose measurements differ by over 30%."}, {"for": ["rutile-type RuO2", "rutile-type IrO2"], "about": "The ideal strength is the first peak of the true stress against the engineering strain, along a path that keeps the cell's periodicity and the symmetry that the load leaves. It is an upper bound for a crystal with no defects, and real ones usually fail far below it. Each functional followed its own path in VASP 6.6.1 (a patched build). On the cases calculated so far, the main method missed its check against published measurements, most of them taken from abstracts or at second hand: the limit in tension should be at least the strength of the best whiskers, nanowires and sheets, and was 2.4 times that at the median of 31 axes. But it was over 10% below in 5, mostly fcc metals along [1 1 0], whose measurements are themselves doubtful. Over all, the order was right in 84% of the pairs whose measurements differ by over 30%."}], "members": [{"member": "rutile-type MgF2", "note": "In r²SCAN the path becomes unstable at about 9.5% strain and 13.3 GPa, which is 87% of its highest stress, by a soft phonon at q = (0, 0, 0.5). Beyond that the crystal would leave this path. It may fail there, or turn into a less symmetric form that carries more, which wasn't followed.", "r2SCAN": 15.4, "PBEsol": 13.6, "RPBE": 9.66, "HSE06": 13.5}, {"member": "rutile-type SiO2", "note": "In r²SCAN the path becomes unstable at about 4.9% strain and 22.4 GPa, which is 63% of its highest stress, by a soft phonon at q = (0, 0, 0.5). Beyond that the crystal would leave this path. It may fail there, or turn into a less symmetric form that carries more, which wasn't followed.", "r2SCAN": 35.8, "PBEsol": 34.5, "RPBE": 24.8, "HSE06": 35.1}, {"member": "rutile-type TiO2", "note": "In r²SCAN the path is already unstable at its first point, a strain of 1.0%, by a soft phonon at Γ. So the crystal wouldn't follow it.", "r2SCAN": 30.0, "PBEsol": 28.9, "RPBE": 21.7, "HSE06": 29.7}, {"member": "rutile-type GeO2", "note": "In r²SCAN the path becomes unstable at about 5.7% strain and 19.2 GPa, which is 69% of its highest stress, by a soft phonon at q = (0, 0, 0.5). Beyond that the crystal would leave this path. It may fail there, or turn into a less symmetric form that carries more, which wasn't followed.", "r2SCAN": 27.8, "PBEsol": 25.2, "RPBE": 16.7, "HSE06": 27.1}, {"member": "rutile-type RuO2", "note": "In r²SCAN the path becomes unstable at about 4.3% strain and 17.3 GPa, which is 61% of its highest stress, by a soft phonon at q = (0, 0, 0.5). Beyond that the crystal would leave this path. It may fail there, or turn into a less symmetric form that carries more, which wasn't followed. At the highest stress, r²SCAN has a state with moments of up to 0.8 μB that is 12.0 meV an atom lower. On the same structure its stress is about 13.0 GPa, against 28.4 without spin. That order isn't included.", "r2SCAN": 28.4, "PBEsol": 21.3, "RPBE": 21.2}, {"member": "rutile-type SnO2", "note": "In r²SCAN the path becomes unstable at about 8.5% strain and 21.9 GPa, which is 82% of its highest stress, by a soft phonon at q = (0, 0, 0.5). Beyond that the crystal would leave this path. It may fail there, or turn into a less symmetric form that carries more, which wasn't followed.", "r2SCAN": 26.6, "PBEsol": 24.2, "RPBE": 17.8, "HSE06": 26.1}, {"member": "rutile-type IrO2", "note": "In r²SCAN the path becomes unstable at about 14.1% strain and 38.0 GPa, which is 97% of its highest stress, by a soft phonon at q = (0.5, 0.5, 0). Beyond that the crystal would leave this path. It may fail there, or turn into a less symmetric form that carries more, which wasn't followed.", "r2SCAN": 39.0, "PBEsol": 36.6, "RPBE": 28.3}], "agreement": {"margin": 0.2, "all methods": {"on_each_member's_sign": {"agree": 7, "disagree": 0}, "on_each_pair's_order": {"agree": 18, "disagree": 3}}, "PBEsol against r2SCAN": {"on_each_member's_sign": {"agree": 7, "disagree": 0}, "on_each_pair's_order": {"agree": 19, "disagree": 2}, "mean_difference": -2.67, "mean_absolute_difference_as_percent_of_the_mean_size": 9.2, "mean_absolute_difference_in_changes_between_members_as_percent_of_their_mean_size": 23.2}, "RPBE against r2SCAN": {"on_each_member's_sign": {"agree": 7, "disagree": 0}, "on_each_pair's_order": {"agree": 20, "disagree": 1}, "mean_difference": -8.98, "mean_absolute_difference_as_percent_of_the_mean_size": 31.0, "mean_absolute_difference_in_changes_between_members_as_percent_of_their_mean_size": 28.5}, "HSE06 against r2SCAN": {"on_each_member's_sign": {"agree": 5, "disagree": 0}, "on_each_pair's_order": {"agree": 10, "disagree": 0}, "mean_difference": -0.82, "mean_absolute_difference_as_percent_of_the_mean_size": 3.0, "mean_absolute_difference_in_changes_between_members_as_percent_of_their_mean_size": 7.7}}}, {"quantity": "the strain at the peak, in per cent", "methods_and_checks": [{"for": ["rutile-type MgF2", "rutile-type SiO2", "rutile-type TiO2", "rutile-type GeO2", "rutile-type SnO2"], "about": "The ideal strength is the first peak of the true stress against the engineering strain, along a path that keeps the cell's periodicity and the symmetry that the load leaves. It is an upper bound for a crystal with no defects, and real ones usually fail far below it. Each functional followed its own path in VASP 6.6.1 (a patched build), but any value of HSE06's is an estimate from a single point. On the cases calculated so far, the main method missed its check against published measurements, most of them taken from abstracts or at second hand: the limit in tension should be at least the strength of the best whiskers, nanowires and sheets, and was 2.4 times that at the median of 31 axes. But it was over 10% below in 5, mostly fcc metals along [1 1 0], whose measurements are themselves doubtful. Over all, the order was right in 84% of the pairs whose measurements differ by over 30%."}, {"for": ["rutile-type RuO2", "rutile-type IrO2"], "about": "The ideal strength is the first peak of the true stress against the engineering strain, along a path that keeps the cell's periodicity and the symmetry that the load leaves. It is an upper bound for a crystal with no defects, and real ones usually fail far below it. Each functional followed its own path in VASP 6.6.1 (a patched build). On the cases calculated so far, the main method missed its check against published measurements, most of them taken from abstracts or at second hand: the limit in tension should be at least the strength of the best whiskers, nanowires and sheets, and was 2.4 times that at the median of 31 axes. But it was over 10% below in 5, mostly fcc metals along [1 1 0], whose measurements are themselves doubtful. Over all, the order was right in 84% of the pairs whose measurements differ by over 30%."}], "members": [{"member": "rutile-type MgF2", "note": "In r²SCAN the path becomes unstable at about 9.5% strain and 13.3 GPa, which is 87% of its highest stress, by a soft phonon at q = (0, 0, 0.5). Beyond that the crystal would leave this path. It may fail there, or turn into a less symmetric form that carries more, which wasn't followed.", "r2SCAN": 15.0, "PBEsol": 15.0, "RPBE": 13.8}, {"member": "rutile-type SiO2", "note": "In r²SCAN the path becomes unstable at about 4.9% strain and 22.4 GPa, which is 63% of its highest stress, by a soft phonon at q = (0, 0, 0.5). Beyond that the crystal would leave this path. It may fail there, or turn into a less symmetric form that carries more, which wasn't followed.", "r2SCAN": 15.0, "PBEsol": 15.0, "RPBE": 12.5}, {"member": "rutile-type TiO2", "note": "In r²SCAN the path is already unstable at its first point, a strain of 1.0%, by a soft phonon at Γ. So the crystal wouldn't follow it.", "r2SCAN": 13.8, "PBEsol": 13.8, "RPBE": 15.0}, {"member": "rutile-type GeO2", "note": "In r²SCAN the path becomes unstable at about 5.7% strain and 19.2 GPa, which is 69% of its highest stress, by a soft phonon at q = (0, 0, 0.5). Beyond that the crystal would leave this path. It may fail there, or turn into a less symmetric form that carries more, which wasn't followed.", "r2SCAN": 13.8, "PBEsol": 15.0, "RPBE": 12.5}, {"member": "rutile-type RuO2", "note": "In r²SCAN the path becomes unstable at about 4.3% strain and 17.3 GPa, which is 61% of its highest stress, by a soft phonon at q = (0, 0, 0.5). Beyond that the crystal would leave this path. It may fail there, or turn into a less symmetric form that carries more, which wasn't followed. At the highest stress, r²SCAN has a state with moments of up to 0.8 μB that is 12.0 meV an atom lower. On the same structure its stress is about 13.0 GPa, against 28.4 without spin. That order isn't included.", "r2SCAN": 9.4, "PBEsol": 6.9, "RPBE": 8.8}, {"member": "rutile-type SnO2", "note": "In r²SCAN the path becomes unstable at about 8.5% strain and 21.9 GPa, which is 82% of its highest stress, by a soft phonon at q = (0, 0, 0.5). Beyond that the crystal would leave this path. It may fail there, or turn into a less symmetric form that carries more, which wasn't followed.", "r2SCAN": 15.0, "PBEsol": 15.0, "RPBE": 13.6}, {"member": "rutile-type IrO2", "note": "In r²SCAN the path becomes unstable at about 14.1% strain and 38.0 GPa, which is 97% of its highest stress, by a soft phonon at q = (0.5, 0.5, 0). Beyond that the crystal would leave this path. It may fail there, or turn into a less symmetric form that carries more, which wasn't followed.", "r2SCAN": 16.3, "PBEsol": 15.0, "RPBE": 12.5}], "agreement": {"margin": 2.0, "all methods": {"on_each_member's_sign": {"agree": 7, "disagree": 0}, "on_each_pair's_order": {"agree": 6, "disagree": 1, "too_close_to_tell": 14}}, "PBEsol against r2SCAN": {"on_each_member's_sign": {"agree": 7, "disagree": 0}, "on_each_pair's_order": {"agree": 6, "disagree": 0, "too_close_to_tell": 15}, "mean_difference": -0.371, "mean_absolute_difference_as_percent_of_the_mean_size": 5.1, "mean_absolute_difference_in_changes_between_members_as_percent_of_their_mean_size": 56.4}, "RPBE against r2SCAN": {"on_each_member's_sign": {"agree": 7, "disagree": 0}, "on_each_pair's_order": {"agree": 6, "disagree": 1, "too_close_to_tell": 14}, "mean_difference": -1.37, "mean_absolute_difference_as_percent_of_the_mean_size": 12.2, "mean_absolute_difference_in_changes_between_members_as_percent_of_their_mean_size": 78.2}}}]}